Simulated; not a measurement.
{"formula": "Cs2SnO2", "space_group": "P2_12_12_1", "property": "Bader charges", "method": {"name": "r²SCAN+rVV10, with Bader's analysis of the density", "program": "our DFT code", "known_error": "In our tests on over 100 crystals, our DFT code's and VASP's mean charges of an element differed by 0.01 e in the median, and by about 0.3 e at most, in perchlorates, where our DFT code's match a calculation with all the electrons."}, "notes": ["A Bader charge is not an oxidation state: in a salt it's usually smaller, and in an alloy it also counts how the atoms share the space.", "Our own script averages the atoms' charges, and gives any maximum of the density on a bond between two like atoms of a non-metal or metalloid to those atoms.", "The values leave out spin–orbit coupling.", "The remaining notes are on the crystal's structure and ground state.", "The gap in r²SCAN+rVV10 is typically 20 to 30% too narrow, by our tests."], "values": {"mean_charges_e": {"Cs": 0.79, "Sn": 1.17, "O": -1.37}, "mean_basin_volumes_Å3": {"Cs": 35.2, "Sn": 29.4, "O": 17.1}}, "structure": {"cell": {"a": 5.919, "b": 7.734, "c": 11.695}, "sites": [["Cs", "4a", 0.0064, 0.1445, 0.2392], ["Cs", "4a", 0.0095, 0.6047, 0.5874], ["Sn", "4a", 0.0027, 0.1153, 0.5583], ["O", "4a", 0.0185, 0.9239, 0.4437], ["O", "4a", 0.1682, 0.7923, 0.0444]], "relaxed_in": "r²SCAN+rVV10", "starting_structure": "a guess, made by putting other elements into another crystal's structure, and relaxing or resizing it with learned potentials"}, "ground_state": {"method": "r²SCAN+rVV10", "program": "our DFT code", "energy_above_hull_meV_per_atom": 0, "magnetic_order": "none"}, "run_times": {"this_property": ["Our DFT code, r²SCAN+rVV10 single point with Bader charges (20 atoms, 80 k-points): 18 s on 16 vCPUs (Intel Xeon)."]}}